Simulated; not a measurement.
{"material": "Pm-3m SrZrO₃(100) on Fm-3m MgO(100)", "family": "junctions of semiconductors and insulators", "design": {"substrate": "MgO", "film": "SrZrO3 Pm-3m", "fit": 1}, "method": "One abrupt interface between two stoichiometric slabs in vacuum, at 0 K, with the film strained to the substrate. Indices are on the axes of each space group's standard setting. Each crystal was relaxed beforehand in r²SCAN+rVV10 in VASP. The learned potential PET-MAD ranked its faces and endings, and with D3 chose the arrangement, and but for magnetic metals and some other magnets set the film's thinning and inner displacements and each slab's far face, which DFT holds as they are. r²SCAN+rVV10 in our DFT code (PAW, 480 eV, dipole correction) relaxed up to 6 Å on each side of the interface, and the same atoms of each slab alone, for up to three pairs of endings. The values are those of the pair with the highest work of separation less the cost of its two cuts, which is the potential's less what the bare slabs gain in DFT. Band edges are those of the unstrained bulk crystals in HSE06, plus any spin–orbit shift from r²SCAN in VASP, lined up by the atoms' potentials in each slab's middle, and followed to the interface along any field there.", "check_against_measurements": {"summary": "The valence offsets were compared with published measurements on 103 pairs, whatever face was measured, and the conduction offsets on 40, many of them derived from measured gaps. They were 0.91 and 0.93 eV off (root mean square). Half of the valence offsets were within 0.38 eV, but 19 missed by over 1 eV, and the worst by 3.9 eV. Sorted afterwards, those with a face that is said to be made neutral by a partly filled plane, or with a warning of a field, did no better than predicting no change, and those with a gap of over 6 eV were about 1.2 eV off. The work and the dipole are unchecked. About a fifth of the library was added after this comparison: most of its magnets, ordered alloys and semimetals, every crystal of over 24 atoms, and those with Pr, Nd or a noble gas.", "properties": {"valence offset": {"bar": "missed, with a mean error in a change of 0.92 eV, against a bar of 0.35 and 1.76 for predicting no change", "least_change_taken_as_resolved": "0.95 eV"}, "conduction offset": {"bar": "missed, with a mean error in a change of 0.70 eV, against a bar of 0.35 and 1.42 for predicting no change", "least_change_taken_as_resolved": "0.95 eV"}}}, "known_limit": "Our DFT code often warns that a k-mesh, which is shifted off Γ, lacks the crystal's symmetry. For 107 bulk crystals with that warning, the HSE06 gaps were within 0.1 eV of VASP's. Its effect on the slabs is untested.", "warnings": ["Nothing tests how far the two crystals would react in time, or whether this interface could be grown. Other faces, endings or oxygen contents can give very different values."], "substrate": {"formula": "MgO", "space_group": "Fm-3m", "lattice_lengths_A": [4.185, 4.185, 4.185], "face": "(100)", "cells_in_the_ending": 1, "outer_planes_before_relaxing": "MgO, MgO at 2.1 Å", "on_the_relaxed_bare_face": "each element's outermost atom lies at a depth of 0.0 Å for O and 0.0 Å for Mg", "hse06_gap_eV": 6.69, "r2scan_rvv10_gap_without_spin_orbit_coupling_eV": 5.78, "spin_orbit_coupling_included": false, "bare_ionisation_energy_eV": 6.32, "bare_electron_affinity_eV": -0.37}, "film": {"formula": "SrZrO3", "space_group": "Pm-3m", "lattice_lengths_A": [4.14, 4.14, 4.14], "face": "(100)", "cells_in_the_ending": 1, "outer_planes_before_relaxing": "ZrO₂, SrO at 2.1 Å", "on_the_relaxed_bare_face": "each element's outermost atom lies at a depth of 0.0 Å for Zr, 0.0 Å for O and 1.8 Å for Sr", "note": "The lattice lengths are the unstrained crystal's, and the bare levels the strained film's.", "hse06_gap_eV": 4.85, "r2scan_rvv10_gap_without_spin_orbit_coupling_eV": 3.9, "spin_orbit_coupling_included": true, "bare_ionisation_energy_eV": 5.84, "bare_electron_affinity_eV": 0.99}, "fit": "1 cell of SrZrO₃(100) on 2 of MgO(100), with [001] along [001], in 17.5 Å² and 61 atoms; the film is strained by +1.1% and +1.1% in the plane and −0.2% along its normal", "values": {"valence_offset_eV": 0.04, "conduction_offset_eV": -1.81, "work_of_separation_J_per_m2": 1.98, "shortest_distance_across_A": 2.19, "interface_dipole_eV": -0.44, "alignment": "between types I and II, as the two valence edges are nearly level"}, "standard_errors": {}, "definitions": {"valence_offset_eV": "The film's valence edge less the substrate's.", "conduction_offset_eV": "The film's conduction edge less the substrate's.", "work_of_separation_J_per_m2": "The energy to part the interface into two relaxed slabs, with the film still strained.", "shortest_distance_across_A": "The shortest distance between an atom of the substrate and one of the film.", "interface_dipole_eV": "How far joining raises the film's levels against the substrate's, from where a common vacuum level puts them."}, "search": ["the learned potential PET-MAD, with D3's dispersion, relaxed 32 placings of 2 pairs of endings, and has a work of separation of 2.14 J/m² for this one", "MgO ends, before relaxing and in one cell of its face, in MgO, MgO at 2.1 Å", "SrZrO₃ ends, before relaxing and in one cell of its face, in ZrO₂, SrO at 2.1 Å"], "other_endings": ["in the same DFT with SrZrO₃ ending in SrO, ZrO₂ at 2.1 Å, which ranks 1.04 J/m² behind: valence offset −0.09 eV, conduction offset −1.93 eV, dipole −0.93 eV and work of separation 0.93 J/m², with a bare ionisation energy of 5.48 eV for SrZrO₃ and O–Mg nearest across (its joined cell's furthest atom, of Sr, moved 0.45 Å)"], "bonding": "shortest distance across 2.19 Å (Zr–O, the film's atom first); contacts within 1.17 times their covalent radii and 0.7 Å of both atoms' shortest: Zr–O 5.7 per nm² at 2.19 Å, O–Mg 11.4 per nm² at 2.23–2.24 Å", "structure": {"cell_A": [[2.959, 2.959, 0.0], [-2.959, 2.959, 0.0], [0.0, 0.0, 51.2]], "symbols": "Mg O Mg O Mg O Mg O Mg O Mg O Mg O Mg O Mg O Mg O Mg O Mg O Mg O Mg O Mg O Mg O Mg O Mg O Sr O Zr O O Sr O Zr O O Sr O Zr O O Sr O Zr O O Sr O Zr O O", "substrate_atoms": 36, "positions_from_the_learned_potential_A": [[2.96, 2.96, 6.86], [1.48, 1.48, 6.84], [1.48, 1.48, 8.95], [2.96, 2.96, 8.96], [2.96, 2.96, 11.04], [1.48, 1.48, 11.06], [1.48, 1.48, 13.14], [0.0, 2.96, 13.14], [0.0, 0.0, 15.23], [1.48, 1.48, 15.23], [1.48, 1.48, 17.32], [-0.0, 2.96, 17.32], [-2.96, 2.96, 19.43], [-1.48, 4.44, 19.41], [-1.48, 4.44, 21.51], [-2.96, 2.96, 21.5], [-2.95, 2.96, 23.64], [-1.47, 4.44, 23.69], [-0.0, 2.96, 6.86], [1.48, 4.44, 6.84], [1.48, 4.44, 8.95], [-0.0, 2.96, 8.96], [-0.0, 2.96, 11.04], [1.48, 4.44, 11.06], [-1.48, 1.48, 13.14], [-2.96, 2.96, 13.14], [-0.0, 2.96, 15.23], [-1.48, 1.48, 15.23], [1.48, 4.44, 17.32], [2.96, 2.96, 17.32], [0.0, 2.96, 19.43], [-1.48, 1.48, 19.4], [1.48, 4.44, 21.52], [0.0, 2.96, 21.5], [0.0, 2.96, 23.64], [-1.47, 1.48, 23.51], [-1.29, 1.65, 44.09], [-1.68, 4.21, 44.36], [-1.44, 4.45, 42.35], [-0.04, 2.89, 42.3], [0.01, 5.86, 42.28], [-1.37, 1.63, 40.2], [-1.57, 4.3, 40.25], [-1.48, 4.43, 38.2], [0.0, 2.95, 38.2], [0.0, 5.91, 38.2], [1.48, 4.43, 36.14], [-1.48, 4.43, 36.14], [-1.48, 4.43, 34.07], [0.0, 2.95, 34.07], [0.0, 5.91, 34.07], [1.48, 4.43, 32.01], [-1.48, 4.43, 32.01], [-1.48, 4.44, 29.98], [-0.04, 2.89, 29.93], [0.02, 5.86, 29.94], [-1.42, 1.63, 27.84], [-1.51, 4.34, 27.89], [1.5, 1.51, 25.91], [-0.01, 2.95, 25.84], [-2.95, 2.95, 25.83]], "relaxed_positions_A": [[2.96, 2.96, 6.86], [1.48, 1.48, 6.84], [1.48, 1.48, 8.95], [2.96, 2.96, 8.96], [2.96, 2.96, 11.04], [1.48, 1.48, 11.06], [1.48, 1.48, 13.14], [0.0, 2.96, 13.14], [0.0, 0.0, 15.23], [1.48, 1.48, 15.23], [1.48, 1.48, 17.32], [0.0, 2.96, 17.32], [-2.96, 2.96, 19.42], [-1.48, 4.44, 19.42], [-1.48, 4.44, 21.51], [-2.96, 2.96, 21.53], [-2.96, 2.96, 23.65], [-1.48, 4.44, 23.73], [-0.0, 2.96, 6.86], [1.48, 4.44, 6.84], [1.48, 4.44, 8.95], [-0.0, 2.96, 8.96], [-0.0, 2.96, 11.04], [1.48, 4.44, 11.06], [-1.48, 1.48, 13.14], [-2.96, 2.96, 13.14], [0.0, 2.96, 15.23], [-1.48, 1.48, 15.23], [1.48, 4.44, 17.32], [2.96, 2.96, 17.32], [0.0, 2.96, 19.42], [-1.48, 1.48, 19.42], [1.48, 4.44, 21.53], [0.0, 2.96, 21.53], [-0.0, 2.96, 23.65], [-1.48, 1.48, 23.54], [-1.29, 1.65, 44.12], [-1.69, 4.2, 44.39], [-1.44, 4.45, 42.38], [-0.04, 2.88, 42.33], [0.0, 5.85, 42.31], [-1.37, 1.63, 40.23], [-1.57, 4.3, 40.28], [-1.48, 4.42, 38.24], [-0.0, 2.94, 38.24], [-0.0, 5.9, 38.24], [1.48, 4.42, 36.17], [-1.48, 4.42, 36.17], [-1.48, 4.42, 34.11], [-0.0, 2.94, 34.11], [-0.0, 5.9, 34.11], [1.48, 4.42, 32.04], [-1.48, 4.42, 32.04], [-1.48, 4.43, 30.0], [-0.04, 2.9, 29.99], [0.0, 5.88, 29.99], [-1.43, 1.58, 27.82], [-1.51, 4.37, 27.92], [1.49, 1.51, 25.93], [-0.0, 2.96, 25.89], [-2.95, 2.96, 25.88]], "largest_force_eV_per_A": 0.03}, "run_times": ["structure search with the learned potential PET-MAD and D3 (61 atoms): 113 s on 16 vCPUs (AMD EPYC).", "r²SCAN+rVV10 potentials and edges of a bulk crystal in our DFT code, 2 runs (2 to 5 atoms): 4 to 6 s each on 16 vCPUs (AMD EPYC, Intel Xeon).", "HSE06 band edges of a bulk crystal in our DFT code, 2 runs (2 to 5 atoms): 4 to 7 s each on 16 vCPUs (AMD EPYC).", "r²SCAN+rVV10 relaxation of a slab in our DFT code, 5 runs (25 to 61 atoms): 18 to 159 s each on 16 vCPUs (AMD EPYC, Intel Xeon).", "r²SCAN+rVV10 single point of a slab in our DFT code, 5 runs (25 to 61 atoms): 11 to 43 s each on 16 vCPUs (AMD EPYC, Intel Xeon)."]}